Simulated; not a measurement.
{"reaction": "ZrCl4 + SiH2 → Zr(SiH2Cl)Cl3", "what": "Insertion in the gas: SiH2 inserts into the Zr–Cl bond.", "about": "One reaction of two uncharged molecules in the gas. The first is a precursor for atomic layer or chemical vapour deposition, a fragment of one or the product of its earlier exchanges, and the other a co-reactant, etchant, by-product or radical that it may meet. Such reactions run where doses overlap, and are only analogues of those on a surface. The reaction was listed by rule, so the same pair may react faster in another way, and its molecules may never have been made. Each is taken as a monomer, though some, such as BH3 and many of Al's, dimerise. Formulas show which atoms are joined, and no multiple bonds.", "method": {"program": "PySCF 2.15.1, in Gaussian basis sets with density fitting. Elements beyond Kr have scalar-relativistic core potentials, and lighter ones no relativity.", "search": "The learned potential OrbMol-v2 searched each molecule's shapes, conformers and spins. It sought the path from random guesses with the bonds half made, and by drawing the free molecules together, and followed each saddle down on both sides. Isomers of one complex are taken to interconvert freely.", "structures": "The lowest few forms of each molecule and the lowest path's saddles were relaxed in ωB97X-D3(BJ), in def2-TZVP with def2-SVP on C and H. So were that path's intermediates, and the reactants' complex and the deepest one where the potential binds them by over 34 kJ/mol, in one whole spin. That functional also gave the harmonic vibrations (by finite differences), the dipoles, the Mayer bond orders and the Hirshfeld charges, whose free atoms are spherical, spin-restricted Hartree–Fock ones.", "energies": "Single points on those structures in def2-TZVPD, with no counterpoise correction. ωB97M-V is the main method, and each molecule has the spin that is lowest in it. Open shells are unrestricted, and so is a singlet saddle, pair's complex or molecule with a partly filled d shell, where ωB97X-D3(BJ) finds that lower. Those states were tested for stability only in that functional, from which the others start. The d⁰ molecules of Cr, Ru and Os were tested too, unless a doubt says otherwise, but are taken as open shells only where all four functionals prefer that by 8 kJ/mol or more, since exact exchange favours it. Other singlet molecules are restricted and untested. r²SCAN has no exact exchange, and usually puts barriers too low. Spin–orbit coupling is left out, but for the levels of free O, OH and halogen atoms, which are from separate first-order PBE0 runs in our DFT code.", "CCSD(T)": "On restricted Hartree–Fock orbitals with a frozen core, in def2-TZVPP, plus MP2's change on going to def2-QZVPP. It isn't extrapolated to a complete basis. Transition metals' outer s and p shells, and the d shells of Ga to Br and In to I, are correlated in these valence bases with no counterpoise correction, which overbinds their saddles and complexes (by up to 26 kJ/mol, or 39%, in a few tests in MP2).", "thermal_terms": "Ideal gases at 1 bar, of rigid rotors with unscaled harmonic vibrations, each in one conformer. The entropy of modes under about 100 cm⁻¹ is damped by Grimme's formula. All the methods share these terms.", "rates": "Transition-state theory from the free reactants over each saddle, with Eckart's tunnelling. That is in series with their meeting, as hard spheres 5 Å across, and with the products' parting, by detailed balance with such a meeting (or for a single product, with its falling apart at kT/h). They're forward rates, in the limit of high pressure, with any complex in a steady state. An error of 10 kJ/mol changes one eightfold at 300 °C. The shared entropies' error can be tenfold too, and isn't in the spread."}, "known_errors": ["Against measurements on small molecules, ωB97M-V missed three of our five marks. Its reaction enthalpies are off by 7 kJ/mol on average (8%) in 27 cases with no transition metal, which passed, and by 20 (24%) in 14 with one, which missed. Its 16 rates of abstraction are off threefold on average, which passed. Its 12 other rates are off twentyfold, and their changes between like cases by 106%, which missed. The worst are its only two of transition metals: Ti(NMe2)4 with NH3 is ten million times too slow, for no known reason, and Fe(CO)4 with H2, which changes spin, 20,000 times too fast. Its 20 activation energies are off by 7 kJ/mol (42%), which missed. In that order CCSD(T), which lacks that Ti case, is off by 6%, 16%, elevenfold, eightfold and 21%. Four more cases have no calculated rate. Nearly all the rates are of silanes and germanes, and none is of Mo, W, Ru, Rh or Ir, nor of an exchange between centres, a silylation, an addition to an oxo or a transfer of O.", "In 47 random cases with a rate, most of them small, a separate search from other random starts gave one over ten times higher in 1 (2%), by 300,000 times, and over ten times lower in 2.", "DFT refines only the potential's lowest saddle for a stage, unless that fails. "], "molecules": {"ZrCl4": {"spin": "singlet", "reacting_bonds": ["Zr–Cl 2.31 Å, order 1.12"], "charges_e": ["Zr +0.63"], "dipole_D": 0.01, "symmetry_number": 12}, "SiH2": {"spin": "singlet", "dipole_D": 0.27, "symmetry_number": 2}, "Zr(SiH2Cl)Cl3": {"spin": "singlet", "reacting_bonds": ["Zr–Si 2.64 Å, order 0.81", "Si–Cl 2.18 Å, order 0.85"], "charges_e": ["Zr +0.49", "Si +0.19"], "dipole_D": 2.6, "symmetry_number": 1}}, "the_parted_bond_in_the_product": "Zr–Cl 2.65 Å, order 0.43", "reaction_enthalpy_at_298_K_kJ_mol": {"ωB97M-V": -126.0, "PW6B95-D3(BJ)": -139.3, "PBE0-D3(BJ)": -147.2, "r²SCAN-D4": -146.1, "CCSD(T)": -124.7, "range": "22.5 kJ/mol, 16% of their mean size", "signs": "agree"}, "of_which_zero_point_kJ_mol": 14.7, "reaction_entropy_at_298_K_J_mol_K": -141.1, "ωB97M-V_reaction_free_energy_at_1_bar_kJ_mol": {"100 °C": -72.9, "200 °C": -58.2, "300 °C": -43.7, "400 °C": -29.3}, "paths": [{"whole_spin": "singlet", "tries": 64, "path": "The lowest found. A lower one may exist.", "stages": [{"no_barrier": "On the potential the free reactants can fall together into the product with no barrier. ωB97X-D3(BJ) single points at 26 places on that approach, from +0 to -176 kJ/mol over those molecules in their lowest spins, show none over 4 kJ/mol, though one between two of them wouldn't show, and that functional and basis tend to bind more than ωB97M-V does."}]}], "rates": {"no_saddle": "The methods enter only by the reaction's free energy, so their agreement says nothing of the rate's error.", "°C": [100, 200, 300, 400], "log10_rate_constant_cm3_per_molecule_and_s": {"hard spheres": [-9.4, -9.3, -9.3, -9.2]}, "ωB97M-V_log10_chance_per_collision": [0.0, 0.0, 0.0, 0.0], "ωB97M-V_limited_at_300_°C_by": "the reactants' meeting, so this is only a ceiling, and the need to line up can make the real rate far lower"}, "doubts": ["A single product has to lose its energy in collisions, so at a reactor's low pressure the rate can be far lower, or the product may fall apart in another way."], "notes_on_the_results": {"doubts": ["In the product the parted bond is only 0.34 Å longer than it was, so some of it remains, as a bridge or as in a σ complex."]}, "run_times": ["search over shapes, conformers and spins, with the learned potential OrbMol-v2, 3 runs (3 to 8 atoms): 13 to 20 s each on 4 vCPUs (Intel Xeon).", "ωB97X-D3(BJ) relaxations and vibrations, and single points in four functionals, in PySCF, 2 runs (5 to 8 atoms): 164 to 477 s each on 8 vCPUs (AMD EPYC).", "ωB97X-D3(BJ) relaxations and vibrations, and single points in four functionals, in PySCF (3 atoms): 13 s on 4 vCPUs (AMD EPYC).", "search for a reaction's path, with the learned potential OrbMol-v2 (8 atoms): 157 s on 16 vCPUs (AMD EPYC).", "ωB97X-D3(BJ) single points along a path, in PySCF (8 atoms): 174 s on 8 vCPUs (AMD EPYC).", "CCSD(T) in a triple-zeta basis, and MP2 in that and a quadruple-zeta one, in PySCF (5 atoms): 273 s on 8 vCPUs (AMD EPYC).", "CCSD(T) in a triple-zeta basis, and MP2 in that and a quadruple-zeta one, in PySCF (3 atoms): 7 s on 4 vCPUs (AMD EPYC).", "CCSD(T) in a triple-zeta basis, and MP2 in that and a quadruple-zeta one, in PySCF (8 atoms): 742 s on 16 vCPUs (AMD EPYC)."]}